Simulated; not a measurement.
{"series": "Thermal ALD on D0₂₃-ZrAl₃(110) from ZrCpCl3", "what_changes": "the co-reactant", "about": "These values are gathered from the members' own records, and the series may have further members that aren't given here. A pair of members is compared in the methods that have both. The methods disagree on it if two put it in opposite orders, each by more than any stated margin, and it's otherwise too close to tell if one is within that margin. Signs are counted likewise. A percentage is null where the mean size is within the margin. Agreement between methods doesn't show that they're right.", "quantities": [{"quantity": "the width of the film's window of self-limited growth up to 400 °C, in K (25 for each temperature in it)", "methods_and_checks": ["Our own mean-field simulations of thermal ALD on one face of the film, every 25 °C from 50 to 650 °C, with rate constants from plane-wave DFT: rev-vdW-DF2's structures and vibrations, and each functional's single points. Doses are 10 Pa of the precursor for 2 s and 100 Pa of each co-reactant for 10 s. optB88-vdW is close kin to rev-vdW-DF2, and RPBE has no dispersion, which can give a molecule a false barrier to landing. The model has only the film's own surface and buries free carbon only where a quantity says so, so it can miss the decomposition that ends a real window. It assumes that by-products never return, so that an uphill cycle can run, that a dose of Si or B limits itself, and that just one layer of a compound film can react in a cycle, and mixes freely. It also assumes that H and a co-reactant's own species don't crowd the precursor's, though in DFT's layers they do. Many windows rest on that, so a note gives rev-vdW-DF2's value with shared crowding where it differs. Each cycle has its own list of steps, whose choice can change a carbon-bearing precursor's growth hundreds of times, and decide whether there is any. A full layer can jam, since a step's products need their whole size in it, which can give a false lack of growth. Growth can be very sensitive to those sizes: making one residue 7% smaller cut one cycle's a hundredfold, and giving fragments that differ only in H their own sizes, in place of one, moved some onsets by over 200 K, in several functionals alike. Growth counts as the film's where it's near its composition, the precursor doesn't go on depositing with its residues, and no one foreign solid stays favoured, with over one atom a nm² of its foreign elements on the face, through all the doses (in unlimited growth, the precursor's) of the last cycle, or of most of the last ones where they swing. One usually is after some dose, so a real film may be impure. Growth doesn't count as self-limited where a longer dose of the precursor, or of a co-reactant with Al or Zn, was found to raise the deposit steeply, to several layers. All four functionals put every checked deposition from a halide, a carbonyl or RuO4 too far uphill, by about half of its enthalpy's mean size, so a lack of growth, or etching, may be false even where they agree. This model missed our pass mark against published processes (70% of each outcome right, and temperatures within 50 K, better than guessing their median and 75% in order). So did an earlier version, whose cases guided its changes. It ran at its own doses, on flat faces, and is fitted to no case, but wasn't built blind to any. Growth counted, self-limited or not, at any temperature that the paper tried, unless one foreign solid stayed favoured. The figures are rev-vdW-DF2's. Its new cases are too few for a pass. Of 6 processes that grew the metal, it grew it in 3, but all of those are just old cases with one more dose. In 6 that grew an oxide or a nitride, it grew no metal, but nothing else either. For 7 precursors, its temperatures of decomposition were a mean 219 K from the published ones (42% of the absolute temperature; +162 K with its sign), or 120 K (23%; +40 K) if their carbon can become graphite, against 85 K for guessing their median. Many of the published ones are only upper bounds, and one is disputed. On the old cases, which are no test of the changes, it grew the metal in 19 of the 24 that did (RPBE in 4, and rev-vdW-DF2 in 2 if every adsorbate crowds every other), and wrongly in 3 of the 11 that didn't. It was off by 78 K (16%; +58 K) in 18 lowest reported temperatures of growth, against 47 K for guessing, and by 267 K (50%; +255 K) in 8 of decomposition, or 126 K (24%; +37 K) with graphite, against 86 K. Temperatures outside 50 to 650 °C count as those ends, and without graphite 9 of the 15 precursors didn't decompose below 650 °C. Most of the processes that grew the metal burn the ligands of Ru, Rh or Ir, and none confirms the model's growth from a chloride, or of a silicide or an aluminide. The model also missed our pass mark on published processes for Co, Cu, Ni, Pt, W and four nitrides, with no silicide or aluminide among them. They were listed beforehand, but the model was then changed after runs on closely related cycles, and a few weren't calculated. In rev-vdW-DF2 it grew the metal in 13 of 15 that did (7 if every adsorbate crowds every other, and 4 in RPBE), though two of those were only a Cu precursor's own decomposition. The count stayed at 13 until more of nitrogen's steps were added, which made it 14, but that came after these results had been seen, so the gain is no test. It grew the metal in just 2 of 12 more that had been set aside as poorer tests. It grew a conducting nitride in 2 of 10 that did, and only from 450 °C. Of 28 that gave an oxide, another nitride or nothing, it wrongly grew the conductor in 11 (4 with that crowding), and nothing in 14. With O₂ or O₃ as the only co-reactant, all 12 processes of Co, Cu, Ni and W really gave oxides, but it gave the metal in 7. It was off by a mean 122 K (23% of the absolute temperature; +89 K with its sign) in 11 lowest reported temperatures of growth, most of all on the nitrides, against 79 K for guessing their median. In 11 temperatures of decomposition, many only bounds and none on Cu or Ni, it was off by 264 K (51%; +264 K), or 135 K (26%; +84 K) with graphite, against 66 K. Those figures count as 650 °C the 2 that didn't grow below that, and the 7 that didn't decompose (1 with graphite)."], "members": [{"member": "Al(C2H5)3", "note": "The precursor's carbon has no sink in the model's main runs, so any that stays shuts the face, and limits the growth by assumption. A lack of deposition by the precursor alone, or a window's upper end, is therefore no sign that it's stable. In the other limit, if its carbon can also become graphite with no barrier, which may be too easy, the precursor alone first goes on depositing at 450 °C in rev-vdW-DF2. Only bare C atoms and chains become graphite, so any other fragments can jam the face, and delay that by over 100 K.", "rev-vdW-DF2": 0.0, "r²SCAN+rVV10": 0.0, "optB88-vdW": 0.0, "RPBE": 0.0}, {"member": "Al(CH3)2Cl and then H2", "note": "The precursor's carbon has no sink in the model's main runs, so any that stays shuts the face, and limits the growth by assumption. A lack of deposition by the precursor alone, or a window's upper end, is therefore no sign that it's stable. In the other limit, if its carbon can also become graphite with no barrier, which may be too easy, the precursor alone first goes on depositing at 450 °C in rev-vdW-DF2. Only bare C atoms and chains become graphite, so any other fragments can jam the face, and delay that by over 100 K. Up to 400 °C the film is etched as ZrCl4 in only some functionals (300 to 325 and 375 to 400 °C in optB88-vdW), so that may be their error.", "rev-vdW-DF2": 0.0, "r²SCAN+rVV10": 0.0, "optB88-vdW": 0.0, "RPBE": 0.0}, {"member": "Al(CH3)3", "note": "The precursor's carbon has no sink in the model's main runs, so any that stays shuts the face, and limits the growth by assumption. A lack of deposition by the precursor alone, or a window's upper end, is therefore no sign that it's stable. In the other limit, if its carbon can also become graphite with no barrier, which may be too easy, the precursor alone first goes on depositing at 450 °C in rev-vdW-DF2. Only bare C atoms and chains become graphite, so any other fragments can jam the face, and delay that by over 100 K.", "rev-vdW-DF2": 0.0, "r²SCAN+rVV10": 0.0, "optB88-vdW": 0.0, "RPBE": 0.0}, {"member": "Al(CH3)3 and then H2", "note": "The precursor's carbon has no sink in the model's main runs, so any that stays shuts the face, and limits the growth by assumption. A lack of deposition by the precursor alone, or a window's upper end, is therefore no sign that it's stable. In the other limit, if its carbon can also become graphite with no barrier, which may be too easy, the precursor alone first goes on depositing at 450 °C in rev-vdW-DF2. Only bare C atoms and chains become graphite, so any other fragments can jam the face, and delay that by over 100 K.", "rev-vdW-DF2": 0.0, "r²SCAN+rVV10": 0.0, "optB88-vdW": 0.0, "RPBE": 0.0}, {"member": "Al(CH3CH(CH2)CH3)3", "note": "The precursor's carbon has no sink in the model's main runs, so any that stays shuts the face, and limits the growth by assumption. A lack of deposition by the precursor alone, or a window's upper end, is therefore no sign that it's stable. In the other limit, if its carbon can also become graphite with no barrier, which may be too easy, the precursor alone first goes on depositing at 450 °C in rev-vdW-DF2. Only bare C atoms and chains become graphite, so any other fragments can jam the face, and delay that by over 100 K. In r²SCAN+rVV10 the equations couldn't be integrated at some temperatures up to 400 °C, which count as giving no growth.", "rev-vdW-DF2": 0.0, "r²SCAN+rVV10": 0.0, "optB88-vdW": 0.0, "RPBE": 0.0}, {"member": "Al(N(CH3)2)3 and then H2", "note": "The precursor's carbon has no sink in the model's main runs, so any that stays shuts the face, and limits the growth by assumption. A lack of deposition by the precursor alone, or a window's upper end, is therefore no sign that it's stable. In the other limit, if its carbon can also become graphite with no barrier, which may be too easy, the precursor alone first goes on depositing at 475 °C in rev-vdW-DF2. Only bare C atoms and chains become graphite, so any other fragments can jam the face, and delay that by over 100 K. At 400 °C in optB88-vdW the cycles don't settle, but swing, and their mean is given. Such swings need the model's uniform layer, and may not be real. Near or below the simulated amounts of N*, DFT's layers rebuild the face or react, so their saturation is unsure, and a real face may go on reacting.", "rev-vdW-DF2": 0.0, "r²SCAN+rVV10": 0.0, "optB88-vdW": 0.0, "RPBE": 0.0}, {"member": "AlCl3 and then H2", "note": "The precursor's carbon has no sink in the model's main runs, so any that stays shuts the face, and limits the growth by assumption. A lack of deposition by the precursor alone, or a window's upper end, is therefore no sign that it's stable. In the other limit, if its carbon can also become graphite with no barrier, which may be too easy, the precursor alone first goes on depositing at 450 °C in rev-vdW-DF2. Only bare C atoms and chains become graphite, so any other fragments can jam the face, and delay that by over 100 K. In rev-vdW-DF2 at 350 to 400 °C a dose converts or removes nearly all of the main solid in the one layer within reach, so with a deeper reach it might go on.", "rev-vdW-DF2": 0.0, "r²SCAN+rVV10": 0.0, "optB88-vdW": 0.0, "RPBE": 0.0}, {"member": "AlH3(N(CH3)3)", "note": "The precursor's carbon has no sink in the model's main runs, so any that stays shuts the face, and limits the growth by assumption. A lack of deposition by the precursor alone, or a window's upper end, is therefore no sign that it's stable. In the other limit, if its carbon can also become graphite with no barrier, which may be too easy, the precursor alone first goes on depositing at 450 °C in rev-vdW-DF2. Only bare C atoms and chains become graphite, so any other fragments can jam the face, and delay that by over 100 K.", "rev-vdW-DF2": 0.0, "r²SCAN+rVV10": 0.0, "optB88-vdW": 0.0, "RPBE": 0.0}, {"member": "AlI3 and then H2", "note": "The precursor's carbon has no sink in the model's main runs, so any that stays shuts the face, and limits the growth by assumption. A lack of deposition by the precursor alone, or a window's upper end, is therefore no sign that it's stable. In the other limit, if its carbon can also become graphite with no barrier, which may be too easy, the precursor alone first goes on depositing at 450 °C in rev-vdW-DF2. Only bare C atoms and chains become graphite, so any other fragments can jam the face, and delay that by over 100 K. In rev-vdW-DF2 at 350 to 400 °C a dose converts or removes nearly all of the main solid in the one layer within reach, so with a deeper reach it might go on. Near or below the simulated amounts of I*, DFT's layers rebuild the face or react, so their saturation is unsure, and a real face may go on reacting.", "rev-vdW-DF2": 0.0, "r²SCAN+rVV10": 0.0, "optB88-vdW": 0.0, "RPBE": 0.0}], "agreement": {"margin": 25.0, "all methods but RPBE": {"on_each_member's_sign": {"agree": 0, "disagree": 0, "too_close_to_tell": 9}, "on_each_pair's_order": {"agree": 0, "disagree": 0, "too_close_to_tell": 36}}, "all methods": {"on_each_member's_sign": {"agree": 0, "disagree": 0, "too_close_to_tell": 9}, "on_each_pair's_order": {"agree": 0, "disagree": 0, "too_close_to_tell": 36}}, "r²SCAN+rVV10 against rev-vdW-DF2": {"on_each_member's_sign": {"agree": 0, "disagree": 0, "too_close_to_tell": 9}, "on_each_pair's_order": {"agree": 0, "disagree": 0, "too_close_to_tell": 36}, "mean_difference": 0.0, "mean_absolute_difference_as_percent_of_the_mean_size": null, "mean_absolute_difference_in_changes_between_members_as_percent_of_their_mean_size": null}, "optB88-vdW against rev-vdW-DF2": {"on_each_member's_sign": {"agree": 0, "disagree": 0, "too_close_to_tell": 9}, "on_each_pair's_order": {"agree": 0, "disagree": 0, "too_close_to_tell": 36}, "mean_difference": 0.0, "mean_absolute_difference_as_percent_of_the_mean_size": null, "mean_absolute_difference_in_changes_between_members_as_percent_of_their_mean_size": null}, "RPBE against rev-vdW-DF2": {"on_each_member's_sign": {"agree": 0, "disagree": 0, "too_close_to_tell": 9}, "on_each_pair's_order": {"agree": 0, "disagree": 0, "too_close_to_tell": 36}, "mean_difference": 0.0, "mean_absolute_difference_as_percent_of_the_mean_size": null, "mean_absolute_difference_in_changes_between_members_as_percent_of_their_mean_size": null}}}]}